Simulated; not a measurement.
{"formula": "Hf3V4Fe2", "space_group": "P-1", "property": "Bader charges", "method": {"name": "r²SCAN, with Bader's analysis of the density", "program": "our DFT code", "known_error": "In our tests on over 100 crystals, our DFT code's and VASP's mean charges of an element differed by 0.01 e in the median, and by about 0.3 e at most, in perchlorates, where our DFT code's match a calculation with all the electrons."}, "notes": ["Sites are numbered by element in the order of the structure's list, and are given only where an element's atoms differ by 0.05 e or more.", "A Bader charge is not an oxidation state: in a salt it's usually smaller, and in an alloy it also counts how the atoms share the space.", "Our own script averages the atoms' charges, and gives any maximum of the density on a bond between two like atoms of a non-metal or metalloid to those atoms.", "Electrons between the atoms, as in an electride, count as an atom's unless the density has a maximum there.", "The values leave out spin–orbit coupling.", "The remaining notes are on the crystal's structure and ground state.", "r²SCAN can give a metal moments that are too large, or that the real one lacks, and can choose the wrong order."], "values": {"mean_charges_e": {"Hf": 1.11, "V": -0.11, "Fe": -1.44}, "charges_of_unlike_sites_e": {"V1": 0.03, "V2": -0.17, "V3": -0.16, "V4": -0.15, "V5": -0.05, "Fe1": -1.23, "Fe2": -1.23, "Fe3": -1.65}, "mean_basin_volumes_Å3": {"Hf": 15.4, "V": 14.4, "Fe": 17.8}}, "structure": {"cell": {"a": 5.041, "b": 5.058, "c": 12.55, "alpha": 89.21, "beta": 88.73, "gamma": 60.85}, "sites": [["Hf", "2i", 0.0019, 0.4966, 0.1229], ["Hf", "2i", 0.3325, 0.8337, 0.5423], ["Hf", "2i", 0.3344, 0.8366, 0.7934], ["V", "1a", 0, 0, 0], ["V", "1g", 0, 0.5, 0.5], ["V", "2i", 0.1686, 0.1648, 0.3323], ["V", "2i", 0.3325, 0.3353, 0.6673], ["V", "2i", 0.3338, 0.828, 0.1657], ["Fe", "1d", 0.5, 0, 0], ["Fe", "1e", 0.5, 0.5, 0], ["Fe", "2i", 0.167, 0.6647, 0.3322]], "relaxed_in": "r²SCAN", "starting_structure": "a guess, made by putting other elements into another crystal's structure, and relaxing or resizing it with learned potentials"}, "ground_state": {"method": "r²SCAN", "program": "our DFT code", "energy_above_hull_meV_per_atom": 0, "magnetic_order": "ferrimagnetic", "kind_of_order_is_decided_in_this_method": false}, "run_times": {"this_property": ["Our DFT code, r²SCAN single point with Bader charges (18 atoms, 360 k-points, spin-polarised): 9.3 min on 16 vCPUs (Intel Xeon)."]}}